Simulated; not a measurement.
{"property": "nucleation of a metal on a surface: a small cluster, flat against heaped", "metal": "Zn", "atoms": 2, "substrate": "monolayer MoSe₂", "series": ["Zn clusters on monolayer MoSe₂, by the number of atoms", "Clusters of 2 atoms on monolayer MoSe₂, by the metal", "Clusters of 2 Zn atoms, by the substrate"], "slab": "It's one free-standing layer. Its cell has 48 atoms.", "method": "Plane-wave PAW DFT, with a dipole correction, a 2×2 k-mesh and 0.03 eV of Gaussian smearing, from which the energies are extrapolated to none. r²SCAN+rVV10 (cutoff 450 eV) chose the structures. PBEsol (420 eV) and rev-vdW-DF2 (420 eV) relaxed those again wherever they give a value, with no wider search. Each of these has its own lattice constant. HSE06+D3(BJ) (420 eV) gives single points on r²SCAN+rVV10's structures. In the DFT code each final energy had a search for lower electronic states with collinear spins, which doesn't try every magnetic order. There is no spin–orbit, zero-point or thermal term, and no vibrations were calculated. The free atom is in each method's lowest state, which needn't be the real atom's.", "search": "The learned potentials PET-MAD-S v1.6.0 and PET-OMat-S v1.0.0 (with D3) and a third one relaxed 350 random, grown and altered starts, and any that split or came within 4.3 Å of its periodic image was dropped. r²SCAN+rVV10 at 450 eV on a 1×1 k-mesh shifted off Γ began to relax 10 of their low structures, and went on with 6, of which 2 had the full settings. A potential also chose some of the relaxations' steps, but every structure here ends on DFT's own forces (at most 0.06 eV/Å, or 0.08 in the other relaxed methods).", "definitions": "A cluster is heaped if an atom sits on top of others, or stands over 1.2 Å above one and clearly further from the slab, so an upright one counts. Any other is called flat, and can be tilted, puckered or even three-dimensional. Either may be a saddle. One under which a bond of the slab has parted counts apart, as reacted. Reactions, alloying and defects weren't searched for. But for their difference, the energies are of the lower of flat and heaped, and a positive binding is a gain.", "known_errors": "This method missed our own marks against measurements. In r²SCAN+rVV10, dimers' binding on metals had a median error of 47% (0.09 eV; always guessing the measured median gives 34%), too strong in 6 of 14, with the right sign in 10 of 11 changes over 0.1 eV. Lone atoms' binding, nearly all on metals, had a median error of 26% (0.53 eV; always guessing the measured median gives 15%), too strong in 21 of 26, with the right sign in 48 of 62 changes over 0.1 eV. Whether the flat cluster of six is the lower gave the observed wetting in 50 of 59 pairs, and wrongly said 'wets' in 9 and 'does not wet' in 0, while guessing that metals alone are wetted gets 50. No nitride, silica or passivated face was among these. A search of twice the effort from another seed, on 25 random pairs of this sort, ended over 0.1 eV lower for 8 of 129 structures and as much higher for 1 (by at most 1.2 eV, or 11% of that one's binding against free atoms). It found 6 forms that the first hadn't, and missed 3. With a denser mesh (and a metal one layer thicker) or a wider sheet, the binding per atom of 12 clusters of four against free atoms moved by at most 0.09 eV (2%). Heaped less flat moved by at most 0.11 eV (10% of its mean size), but for one case whose new search missed the lowest heap, by 2.0 eV.", "energies_eV": {"binding per atom, against lone adatoms": {"r²SCAN+rVV10": 0.12, "PBEsol": 0.13, "rev-vdW-DF2": 0.05, "HSE06+D3(BJ)": -0.06}, "binding of the last atom, against a lone adatom": {"r²SCAN+rVV10": 0.23, "PBEsol": 0.27, "rev-vdW-DF2": 0.1, "HSE06+D3(BJ)": -0.11}, "energy per atom over the bulk metal": {"r²SCAN+rVV10": 1.37, "PBEsol": 1.28, "rev-vdW-DF2": 0.9}, "binding per atom, against free atoms": {"r²SCAN+rVV10": 0.32, "PBEsol": 0.31, "rev-vdW-DF2": 0.21, "HSE06+D3(BJ)": 0.39}}, "agreement_on_the_sign": {"binding per atom, against lone adatoms": "the methods disagree"}, "forms_not_found": {"heaped": "Of the heaped structures that r²SCAN+rVV10 followed, 2 became flat."}, "structures_in_r²SCAN+rVV10": {"surface_cell_ang": [[13.22, 0.0], [6.61, 11.44]], "flat": {"shape": "a line", "raised_atoms": 0, "distances_between_neighbours_ang": [2.73], "each_atom's_nearest_in_the_slab_ang": ["Se 3.12, Se 3.14, Se 3.43", "Se 3.12, Se 3.12, Se 3.40"], "heights_over_the_clean_slab's_highest_atom_but_H_ang": [2.59, 2.57], "largest_move_of_a_slab_atom_but_H_ang": 0.01, "bader_charge_e": 0.2, "atoms'_Hirshfeld_moments_muB": [0.0, 0.0], "moment_of_the_cell_muB": 0.0, "highest_filled_and_lowest_empty_level_on_the_mesh_from_the_vacuum_eV": [-5.12, -3.87], "binding_within_the_cluster_lifted_off_and_frozen_eV": 0.06, "binding_of_that_frozen_cluster_to_the_slab_eV": 0.57, "distance_to_its_periodic_image_ang": 10.5, "atoms_from_its_middle_ang": ["Zn -0.67 1.19 0.01", "Zn 0.67 -1.19 -0.01"], "nearest_slab_atoms_ang": ["Se 2.33 -0.56 -2.58", "Se 0.67 2.31 -2.58", "Se -0.99 -0.56 -2.58", "Se 0.67 -3.42 -2.58", "Se -2.63 2.30 -2.58"]}}, "states_in_HSE06+D3(BJ)": {"flat": {"moment_of_the_cell_muB": 0.0, "highest_filled_and_lowest_empty_level_on_the_mesh_from_the_vacuum_eV": [-5.1, -3.6]}, "clean slab": {"band_edges_from_the_vacuum_on_a_3x3_mesh_through_Gamma_eV": [-5.72, -3.81]}}, "lone_adatom": {"binding_against_the_free_atom_eV": {"r²SCAN+rVV10": 0.2, "PBEsol": 0.17, "rev-vdW-DF2": 0.16, "HSE06+D3(BJ)": 0.44}, "in_r²SCAN+rVV10": {"each_atom's_nearest_in_the_slab_ang": ["Se 3.36"], "heights_over_the_clean_slab's_highest_atom_but_H_ang": [2.77], "largest_move_of_a_slab_atom_but_H_ang": 0.02, "bader_charge_e": 0.07, "atoms'_Hirshfeld_moments_muB": [0.0], "moment_of_the_cell_muB": 0.0, "highest_filled_and_lowest_empty_level_on_the_mesh_from_the_vacuum_eV": [-5.65, -3.9]}}, "free_atom's_unpaired_electrons": {"r²SCAN+rVV10": 0.0, "PBEsol": 0.0, "rev-vdW-DF2": 0.0, "HSE06+D3(BJ)": 0.0}, "bulk_metal_cohesive_energy_eV": {"r²SCAN+rVV10": 1.69, "PBEsol": 1.58, "rev-vdW-DF2": 1.1}, "clean_slab_in_r²SCAN+rVV10": {"band_edges_from_the_vacuum_on_a_3x3_mesh_through_Gamma_eV": [-5.58, -4.01]}, "run_times": ["relaxations with a learned potential, and not DFT, 5 runs (49 to 50 atoms): 1 to 10 s each on one shared H100.", "search for a cluster's structures on the learned potential PET-MAD-S v1.6.0, 2 runs (49 to 50 atoms): 76 to 84 s each on 8 vCPUs (AMD EPYC, Intel Xeon).", "search for a cluster's structures on the learned potential PET-OMat-S v1.0.0, 2 runs (49 to 50 atoms): 42 to 138 s each on 8 vCPUs (AMD EPYC, Intel Xeon).", "r²SCAN+rVV10 points of a first look at a cluster, in the DFT code, 5 runs (49 to 50 atoms): 8 to 12 s each on one H100.", "r²SCAN+rVV10 points of a first look at a cluster (first steps chosen on PET-MAD-S v1.6.0, corrected to them), in the DFT code, 6 runs (49 to 50 atoms): 16 to 30 s each on one H100.", "r²SCAN+rVV10 points of a first look at a cluster (first steps chosen on PET-OMat-S v1.0.0, corrected to them), in the DFT code, 6 runs (49 to 50 atoms): 13 to 20 s each on one H100.", "r²SCAN+rVV10 points that relax a cluster, in the DFT code, 3 runs (50 atoms): 10 to 14 s each on one H100.", "r²SCAN+rVV10 points that relax a cluster (first steps chosen on PET-MAD-S v1.6.0, corrected to them), in the DFT code (50 atoms): 17 s on one H100.", "r²SCAN+rVV10 points that relax a cluster (first steps chosen on PET-OMat-S v1.0.0, corrected to them), in the DFT code, 2 runs (50 atoms): 25 to 29 s each on one H100.", "r²SCAN+rVV10 points that relax a cluster, with the search for lower states (first steps chosen on PET-OMat-S v1.0.0, corrected to them), in the DFT code, 2 runs (49 to 50 atoms): 26 to 27 s each on one H100.", "r²SCAN+rVV10 points that relax a cluster, with the search for lower states (first steps chosen on PET-MAD-S v1.6.0, corrected to them), in the DFT code, 2 runs (49 to 50 atoms): 28 to 29 s each on one H100.", "PBEsol points that relax a cluster, with the search for lower states (first steps chosen on PET-OMat-S v1.0.0, corrected to them), in the DFT code, 2 runs (49 to 50 atoms): 18 to 20 s each on one H100.", "rev-vdW-DF2 points that relax a cluster, with the search for lower states (first steps chosen on PET-OMat-S v1.0.0, corrected to them), in the DFT code, 2 runs (49 to 50 atoms): 20 to 22 s each on one H100.", "HSE06+D3(BJ) single point of a cluster on its slab, with the search for lower states, in the DFT code, 2 runs (49 to 50 atoms): 42 to 43 s each on one H100.", "r²SCAN+rVV10 single points of a cluster lifted off its slab, with the search for lower states, in the DFT code (2 atoms): 11 s on one H100.", "r²SCAN+rVV10 scan of a sheet's lattice constant in the DFT code (3 atoms): 17 s on 8 vCPUs (AMD EPYC).", "r²SCAN+rVV10 relaxation of a clean slab (48 atoms): 261 s on 16 vCPUs (AMD EPYC).", "test of whether clusters break a slab's bonds, on the learned potential PET-MAD-S v1.6.0 (52 atoms): 41 s on 4 vCPUs (Intel Xeon).", "test of whether clusters break a slab's bonds, on the learned potential PET-OMat-S v1.0.0 (52 atoms): 35 s on 4 vCPUs (Intel Xeon).", "drawing of a cluster's random starts, 14 runs (49 to 54 atoms): 2 to 3 s each on 4 vCPUs (AMD EPYC, Intel Xeon).", "PBEsol scan of a sheet's lattice constant in the DFT code (3 atoms): 14 s on 8 vCPUs (AMD EPYC).", "PBEsol relaxation of a clean slab, 2 runs (48 atoms): 10 to 59 s each on 16 vCPUs (AMD EPYC).", "rev-vdW-DF2 scan of a sheet's lattice constant in the DFT code (3 atoms): 22 s on 8 vCPUs (AMD EPYC).", "rev-vdW-DF2 relaxation of a clean slab, 2 runs (48 atoms): 15 to 73 s each on 16 vCPUs (AMD EPYC).", "r²SCAN+rVV10 single point of a clean slab, with the search for lower states, in the DFT code (48 atoms): 196 s on 16 vCPUs (AMD EPYC).", "r²SCAN+rVV10 states of a free atom in the DFT code (1 atoms): 23 s on 8 vCPUs (AMD EPYC).", "r²SCAN+rVV10 relaxation of a bulk metal in the DFT code (2 atoms): 10 s on 8 vCPUs (AMD EPYC).", "r²SCAN+rVV10 single point of a clean slab, for its band edges, in the DFT code (48 atoms): 8 s on one H100.", "PBEsol single point of a clean slab, with the search for lower states, in the DFT code (48 atoms): 48 s on 16 vCPUs (AMD EPYC).", "PBEsol states of a free atom in the DFT code (1 atoms): 11 s on 8 vCPUs (AMD EPYC).", "PBEsol relaxation of a bulk metal in the DFT code (2 atoms): 8 s on 8 vCPUs (AMD EPYC).", "rev-vdW-DF2 single point of a clean slab, with the search for lower states, in the DFT code (48 atoms): 58 s on 16 vCPUs (AMD EPYC).", "rev-vdW-DF2 states of a free atom in the DFT code (1 atoms): 14 s on 8 vCPUs (AMD EPYC).", "rev-vdW-DF2 relaxation of a bulk metal in the DFT code (2 atoms): 12 s on 8 vCPUs (AMD EPYC).", "HSE06+D3(BJ) single point of a clean slab, with the search for lower states, in the DFT code (48 atoms): 37 s on one H200.", "HSE06+D3(BJ) states of a free atom in the DFT code (1 atoms): 31 s on 8 vCPUs (AMD EPYC 9755).", "HSE06+D3(BJ) single point of a clean slab, for its band edges, in the DFT code (48 atoms): 8 s on one H200."]}